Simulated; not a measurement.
{"title": "F dissolved in RuAl, between its sites and at its vacancies", "series": ["F in intermetallic compounds, at vacancies", "F in intermetallic compounds, between the sites", "Light impurities in RuAl, at Al vacancies", "Light impurities in RuAl, at Ru vacancies", "Light impurities in RuAl, between the sites"], "method": "Plane-wave PAW DFT in VASP 6.6.1, in a neutral periodic cell of the ideal crystal, of fixed size, with no spin–orbit coupling. The supercells have no spin, though PBEsol tested the guest's main structures for a moment. The learned potentials PET-MAD-S 1.6 and PET-OMat-S 1.0 proposed structures and shaped the optimiser's steps, and give none of the values. r²SCAN relaxed them with quicker settings: a coarse 2×2×2 k-mesh, a smearing of 0.2 eV, a cutoff of 400 eV, and softer PAW datasets, some with fewer semicore shells. Those also gave the guest's force constants, by central differences with the host held still. Its final energies are single points at 500 eV, with the recommended or harder datasets, on a 5×5×5 mesh in the coarse mesh's density (Harris's energy), extrapolated from a smearing of 0.1 eV to none. For those each structure was given any symmetry that it had within 0.1 Å, and stretched to those datasets' lattice, which was relaxed at 800 eV. r²SCAN+rVV10, PBEsol and RPBE gave single points at those structures on the coarse mesh, stretched to each one's own lattice (for r²SCAN+rVV10 only to first order, by the pressure), and take r²SCAN's correction for the mesh and its force constants. Each relaxed its own gases and elements.", "search": "Each potential relaxed the guest from starts all over the crystal and within 2.8 Å of each vacancy, and shook the lowest forms. Forms with a neighbour of another element in the vacancy, and the guest at that neighbour's site, were also sought. r²SCAN screened the unlike low ones by single points, and relaxed the likeliest. A lower form can be missed, and the guest meets no other defect or guest. Twenty random cases were searched again, harder and from another seed but with the same potentials. They gave no lower interstitial, and one trap that was 0.04 eV lower. ", "definitions": "A solution energy is that of putting one guest atom in the crystal, in the lowest form found, and is positive where that costs energy. It's static unless it has the zero-point energies, of the guest and the gas alone. At a vacancy the guest may take the empty site or lie beside it, and the removed atom joins its own pure element (face-centred cubic Al; hexagonal close-packed Ru), so those energies are lower in a crystal that is poor in that element, and the sites are not for one equilibrium. A binding energy is that gained when an interstitial guest meets a vacancy that is already there. A solubility is the guests per host atom in equilibrium with 1 bar of each named gas, for an ideal gas and guests that don't meet. Above about −2 it only says how far the guest's activity must fall for the solution to be dilute, and any compound that the guest forms with the host would cap it. Values at a temperature count the guest's own harmonic vibrations and its equivalent places, but not the host's vibrations, expansion, melting or changes of phase, which can be worth a decade or two. A relaxation volume is the defect's swelling of the crystal at a fixed shape: the rise in the cell's pressure times its volume, over the bulk modulus for an even scaling of the perfect crystal. A free crystal's can differ much where the crystal is anisotropic or its atoms shift under pressure, and a small one even in sign. The strain energy is roughly what the even swelling would release, and hasn't been taken off.", "known_errors": "We found no sound measurement for this sort of guest and host, so these values are unchecked. In tests, a still finer mesh moved solution and binding energies by up to 0.07 eV (6%) in eight cases, harder datasets at 600 eV by up to 0.04 eV (1%) in six, and a self-consistent density moved five solution energies by up to 0.03 eV (1%). Seventeen metals' vacancies were within 3% of a second program's. The fine mesh's own correction can be 0.6 eV (20 to 60%), so the other methods, which borrow it, aren't wholly independent. The cell's size wasn't tested. Relaxation volumes come from the coarse mesh, and were up to 12% off for five interstitials, and probably about 20% for copper's vacancy, though one doubtful test gave 50%.", "host": {"name": "RuAl", "structure": "CsCl type", "space_group": "Pm-3m (221)", "r²SCAN lattice constants, Å": [2.983, 2.983, 2.983], "r²SCAN bulk modulus, under a uniform stretch with no relaxation, GPa": 222, "supercell": "108 sites, about 13 Å or more from their images", "formation energy, eV per atom": {"r²SCAN": -0.72, "r²SCAN+rVV10": -0.71, "PBEsol": -0.63, "RPBE": -0.64}, "r²SCAN mean Bader charges, e": {"Ru": -2.05, "Al": 2.05}}, "forms": {"as an interstitial": {"solution energy, eV": {"from F₂ gas": {"static": {"r²SCAN": 0.88, "r²SCAN+rVV10": 0.86, "PBEsol": 1.21, "RPBE": 1.35}, "with zero-point energies": {"r²SCAN": 0.91, "r²SCAN+rVV10": 0.89, "PBEsol": 1.24, "RPBE": 1.38}}, "from HF, leaving H₂": {"static": {"r²SCAN": 3.7, "r²SCAN+rVV10": 3.68, "PBEsol": 4.01, "RPBE": 4.05}, "with zero-point energies": {"r²SCAN": 3.65, "r²SCAN+rVV10": 3.63, "PBEsol": 3.96, "RPBE": 4.0}}}, "agreement": "r²SCAN, r²SCAN+rVV10, PBEsol and RPBE put the static solution energy from F₂ gas from 0.86 to 1.35 eV, a spread of 56% of r²SCAN's value.", "log₁₀ of the solubility in this form": {"under F₂": {"100 °C": {"r²SCAN": -15.7, "r²SCAN+rVV10": -15.5, "PBEsol": -20.2, "RPBE": -22.1}, "400 °C": {"r²SCAN": -10.3, "r²SCAN+rVV10": -10.1, "PBEsol": -12.8, "RPBE": -13.8}, "800 °C": {"r²SCAN": -7.7, "r²SCAN+rVV10": -7.6, "PBEsol": -9.2, "RPBE": -9.9}}, "under HF and H₂": {"100 °C": {"r²SCAN": -53.2, "r²SCAN+rVV10": -52.9, "PBEsol": -57.3, "RPBE": -57.9}, "400 °C": {"r²SCAN": -31.2, "r²SCAN+rVV10": -31.0, "PBEsol": -33.5, "RPBE": -33.8}, "800 °C": {"r²SCAN": -20.9, "r²SCAN+rVV10": -20.8, "PBEsol": -22.3, "RPBE": -22.5}}}, "r²SCAN's lowest form": {"form": "The guest lies 1.59 Å from the nearest site, which is one of Ru.", "guest's nearest atoms' distances, Å": {"Al": [1.91, 1.91], "Ru": [2.13, 2.13]}, "guest's Bader charge, e": -0.96, "guest's Bader volume, Å³": 8.6, "quanta of the guest's vibrations, meV": [35, 35, 55], "relaxation volume, Å³": 15.2, "strain energy of the fixed cell, eV": 0.11, "atoms around the guest (x y z from it, Å)": "Al -1.04 0.00 1.60; Al -1.04 0.00 -1.60; Ru 0.66 -2.03 0.00; Ru 0.66 2.03 0.00; Al 2.12 0.00 -1.56; Al 2.12 0.00 1.56; Ru -2.44 1.54 0.00; Ru -2.44 -1.54 0.00; Ru 0.57 1.51 2.92; Ru 0.57 -1.51 2.92; Ru 0.57 1.51 -2.92; Ru 0.57 -1.51 -2.92"}}, "at the Al vacancy": {"lone vacancy's formation energy, eV": {"r²SCAN": 3.88, "r²SCAN+rVV10": 3.97, "PBEsol": 3.8, "RPBE": 3.55}, "solution energy, with the making of the vacancy, eV": {"from F₂ gas": {"static": {"r²SCAN": 1.67, "r²SCAN+rVV10": 1.65, "PBEsol": 1.81, "RPBE": 1.9}, "with zero-point energies": {"r²SCAN": 1.68, "r²SCAN+rVV10": 1.66, "PBEsol": 1.81, "RPBE": 1.91}}, "from HF, leaving H₂": {"static": {"r²SCAN": 4.49, "r²SCAN+rVV10": 4.47, "PBEsol": 4.61, "RPBE": 4.6}, "with zero-point energies": {"r²SCAN": 4.42, "r²SCAN+rVV10": 4.4, "PBEsol": 4.53, "RPBE": 4.53}}}, "binding energy, eV": {"static": {"r²SCAN": 3.09, "r²SCAN+rVV10": 3.18, "PBEsol": 3.21, "RPBE": 3.0}, "with zero-point energies": {"r²SCAN": 3.12, "r²SCAN+rVV10": 3.2, "PBEsol": 3.23, "RPBE": 3.03}}, "agreement": "r²SCAN, r²SCAN+rVV10, PBEsol and RPBE put the static binding energy from 3.00 to 3.21 eV, a spread of 7% of r²SCAN's value.", "log₁₀ of the vacancies per host atom that would trap half of the guests": {"100 °C": {"r²SCAN": -42.2, "r²SCAN+rVV10": -43.3, "PBEsol": -43.7, "RPBE": -40.9}, "400 °C": {"r²SCAN": -23.5, "r²SCAN+rVV10": -24.2, "PBEsol": -24.4, "RPBE": -22.8}, "800 °C": {"r²SCAN": -14.9, "r²SCAN+rVV10": -15.3, "PBEsol": -15.4, "RPBE": -14.4}}, "the lone vacancy, in r²SCAN": "Its lowest form found isn't the plain one. Site with no atom of its own within 0.7 Å: Ru (2.6 Å from the emptied site). An atom of Ru (0.3 Å from the emptied site) stands on a site of Al.", "in r²SCAN": {"form": "The guest lies 0.97 Å from the nearest site, which is one of Ru. Site with no atom of its own within 0.7 Å: Ru (1.0 Å from the guest). An atom of Ru (3.2 Å from the guest) stands on a site of Al.", "guest's nearest atoms' distances, Å": {"Al": [1.94, 2.0], "Ru": [2.47, 2.47]}, "guest's Bader charge, e": -0.93, "guest's Bader volume, Å³": 10.3, "quanta of the guest's vibrations, meV": [17, 24, 37], "relaxation volume, Å³": 3.3, "strain energy of the fixed cell, eV": 0.01, "atoms around the guest (x y z from it, Å)": "Al 1.52 0.86 -0.86; Al -1.60 0.86 -0.86; Ru -0.05 -0.69 -2.37; Ru -0.05 2.37 0.69; Al 1.51 -2.24 -0.85; Al 1.51 0.85 2.24; Al -1.59 -2.23 -0.84; Al -1.59 0.84 2.23; Ru 2.97 -0.69 0.69; Ru -1.39 -2.01 2.01; Ru -3.03 -0.71 0.71; Ru -0.05 2.30 -2.30; Al 1.46 -2.19 2.19"}}, "at the Ru vacancy": {"lone vacancy's formation energy, eV": {"r²SCAN": 1.81, "r²SCAN+rVV10": 1.9, "PBEsol": 1.77, "RPBE": 1.62}, "solution energy, with the making of the vacancy, eV": {"from F₂ gas": {"static": {"r²SCAN": -0.31, "r²SCAN+rVV10": -0.33, "PBEsol": -0.15, "RPBE": 0.03}, "with zero-point energies": {"r²SCAN": -0.3, "r²SCAN+rVV10": -0.32, "PBEsol": -0.14, "RPBE": 0.04}}, "from HF, leaving H₂": {"static": {"r²SCAN": 2.51, "r²SCAN+rVV10": 2.49, "PBEsol": 2.65, "RPBE": 2.73}, "with zero-point energies": {"r²SCAN": 2.44, "r²SCAN+rVV10": 2.42, "PBEsol": 2.58, "RPBE": 2.66}}}, "binding energy, eV": {"static": {"r²SCAN": 3.0, "r²SCAN+rVV10": 3.08, "PBEsol": 3.13, "RPBE": 2.94}, "with zero-point energies": {"r²SCAN": 3.02, "r²SCAN+rVV10": 3.11, "PBEsol": 3.15, "RPBE": 2.96}}, "agreement": "r²SCAN, r²SCAN+rVV10, PBEsol and RPBE put the static binding energy from 2.94 to 3.13 eV, a spread of 6% of r²SCAN's value.", "log₁₀ of the vacancies per host atom that would trap half of the guests": {"100 °C": {"r²SCAN": -41.5, "r²SCAN+rVV10": -42.6, "PBEsol": -43.2, "RPBE": -40.6}, "400 °C": {"r²SCAN": -23.4, "r²SCAN+rVV10": -24.0, "PBEsol": -24.3, "RPBE": -22.9}, "800 °C": {"r²SCAN": -15.0, "r²SCAN+rVV10": -15.4, "PBEsol": -15.6, "RPBE": -14.7}}, "in r²SCAN": {"form": "The guest lies 0.96 Å from the nearest site, which is one of Ru. Site with no atom of its own within 0.7 Å: Ru (1.0 Å from the guest).", "guest's nearest atoms' distances, Å": {"Al": [1.97, 1.97], "Ru": [2.48, 2.48]}, "guest's Bader charge, e": -0.93, "guest's Bader volume, Å³": 10.5, "quanta of the guest's vibrations, meV": [22, 25, 33], "relaxation volume, Å³": 2.9, "strain energy of the fixed cell, eV": 0.0, "atoms around the guest (x y z from it, Å)": "Al 0.85 1.55 -0.85; Al 0.85 -1.55 -0.85; Ru 2.38 0.00 0.69; Ru -0.69 0.00 -2.38; Al 0.85 -1.54 2.23; Al -2.23 -1.54 -0.85; Al 0.85 1.54 2.23; Al -2.23 1.54 -0.85; Ru -0.69 -3.00 0.69; Ru -0.69 3.00 0.69; Ru 2.30 0.00 -2.30; Al -2.19 1.51 2.19; Al -2.19 -1.51 2.19"}}}, "run_times": ["a perfect crystal, relaxed in r²SCAN in VASP, 4 runs (1 to 2 atoms): 42 to 171 s each on 32 vCPUs (AMD EPYC, Intel Xeon).", "a perfect crystal, relaxed in PBEsol in VASP, 3 runs (1 to 2 atoms): 27 to 61 s each on 32 vCPUs (AMD EPYC).", "a perfect crystal, relaxed in RPBE in VASP, 3 runs (1 to 2 atoms): 25 to 104 s each on 32 vCPUs (AMD EPYC).", "a perfect crystal, relaxed in r²SCAN+rVV10 in VASP, 3 runs (1 to 2 atoms): 52 to 169 s each on 32 vCPUs (AMD EPYC, Intel Xeon).", "a reference gas, relaxed in r²SCAN in VASP, with its vibrations, 3 runs (2 atoms): 197 to 355 s each on 16 vCPUs (AMD EPYC, Intel Xeon).", "a reference gas, relaxed in PBEsol in VASP, with its vibrations, 3 runs (2 atoms): 142 to 195 s each on 16 vCPUs (AMD EPYC, Intel Xeon).", "a reference gas, relaxed in RPBE in VASP, with its vibrations, 3 runs (2 atoms): 90 to 153 s each on 16 vCPUs (AMD EPYC).", "a reference gas, relaxed in r²SCAN+rVV10 in VASP, with its vibrations, 3 runs (2 atoms): 550 to 829 s each on 16 vCPUs (AMD EPYC).", "single points in r²SCAN and r²SCAN+rVV10 in VASP, with Bader charges by critic2, and r²SCAN's levels on the fine mesh, 8 runs (107 to 109 atoms): 3,642 to 8,959 s each on 32 vCPUs (AMD EPYC, Intel Xeon).", "a PBEsol single point in VASP, on the coarse mesh, 8 runs (107 to 109 atoms): 600 to 1,240 s each on 16 vCPUs (AMD EPYC, Intel Xeon).", "a RPBE single point in VASP, on the coarse mesh, 8 runs (107 to 109 atoms): 748 to 1,119 s each on 16 vCPUs (AMD EPYC, Intel Xeon).", "a search for forms and paths with the learned potential PET-MAD-S 1.6, which only proposes structures (109 atoms): 1,645 s on 8 vCPUs (AMD EPYC).", "a search for forms and paths with the learned potential PET-OMat-S 1.0, which only proposes structures (109 atoms): 601 s on 8 vCPUs (AMD EPYC).", "the choice of the next runs, with any further paths from the learned potential PET-MAD-S 1.6, 12 runs: 2 to 46 s each on 4 vCPUs (AMD EPYC, Intel Xeon).", "a r²SCAN single point in VASP, to screen a proposed structure, 22 runs (107 to 109 atoms): 379 to 2,558 s each on 16 vCPUs (AMD EPYC, Intel Xeon).", "a r²SCAN relaxation in VASP, with the guest's force constants, 8 runs (108 to 109 atoms): 1,357 to 3,497 s each on 32 vCPUs (AMD EPYC).", "a r²SCAN search for a saddle in VASP, with the guest's force constants and a descent to its ends, 6 runs (109 atoms): 1,365 to 4,205 s each on 32 vCPUs (AMD EPYC, Intel Xeon).", "a r²SCAN search for a saddle in VASP, from an elastic band, with the guest's force constants and a descent to its ends, 3 runs (109 atoms): 1,574 to 9,332 s each on 32 vCPUs (AMD EPYC).", "PBEsol single points in VASP, with and without spin, 4 runs (108 to 109 atoms): 876 to 2,005 s each on 16 vCPUs (AMD EPYC, Intel Xeon).", "a search for single sites' forms with the learned potential PET-MAD-S 1.6, which only proposes structures, 2 runs (107 atoms): 273 to 316 s each on 4 vCPUs (AMD EPYC).", "a search for single sites' forms with the learned potential PET-OMat-S 1.0, which only proposes structures, 2 runs (107 atoms): 238 to 246 s each on 4 vCPUs (AMD EPYC).", "a r²SCAN relaxation in VASP, 2 runs (107 atoms): 880 to 1,251 s each on 32 vCPUs (AMD EPYC).", "a search for the guest's forms at a vacancy with the learned potential PET-MAD-S 1.6, which only proposes structures, 4 runs (108 atoms): 194 to 393 s each on 8 vCPUs (AMD EPYC).", "a search for the guest's forms at a vacancy with the learned potential PET-OMat-S 1.0, which only proposes structures, 2 runs (108 atoms): 169 to 280 s each on 8 vCPUs (AMD EPYC)."]}